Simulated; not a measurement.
{"material": "F-43m AlAs(100) on Pnnm In₄Se₃(010)", "family": "junctions of semiconductors and insulators", "design": {"substrate": "In4Se3", "film": "AlAs", "fit": 1}, "method": "One abrupt interface between two stoichiometric slabs in vacuum, at 0 K, with the film strained to the substrate. Indices are on the axes of each space group's standard setting. Each crystal was relaxed beforehand in r²SCAN+rVV10 in VASP. The learned potential PET-MAD ranked its faces and endings, and with D3 chose the arrangement, and but for magnetic metals and some other magnets set the film's thinning and inner displacements and each slab's far face, which DFT holds as they are. r²SCAN+rVV10 in our DFT code (PAW, 480 eV, dipole correction) relaxed up to 6 Å on each side of the interface, and the same atoms of each slab alone, for up to three pairs of endings. The values are those of the pair with the highest work of separation less the cost of its two cuts, which is the potential's less what the bare slabs gain in DFT. Band edges are those of the unstrained bulk crystals in HSE06, plus any spin–orbit shift from r²SCAN in VASP, lined up by the atoms' potentials in each slab's middle, and followed to the interface along any field there.", "check_against_measurements": {"summary": "The valence offsets were compared with published measurements on 103 pairs, whatever face was measured, and the conduction offsets on 40, many of them derived from measured gaps. They were 0.91 and 0.93 eV off (root mean square). Half of the valence offsets were within 0.38 eV, but 19 missed by over 1 eV, and the worst by 3.9 eV. Sorted afterwards, those with a face that is said to be made neutral by a partly filled plane, or with a warning of a field, did no better than predicting no change, and those with a gap of over 6 eV were about 1.2 eV off. The work and the dipole are unchecked. About a fifth of the library was added after this comparison: most of its magnets, ordered alloys and semimetals, every crystal of over 24 atoms, and those with Pr, Nd or a noble gas.", "properties": {"valence offset": {"bar": "missed, with a mean error in a change of 0.92 eV, against a bar of 0.35 and 1.76 for predicting no change", "least_change_taken_as_resolved": "0.95 eV"}, "conduction offset": {"bar": "missed, with a mean error in a change of 0.70 eV, against a bar of 0.35 and 1.42 for predicting no change", "least_change_taken_as_resolved": "0.95 eV"}}}, "known_limit": "Our DFT code often warns that a k-mesh, which is shifted off Γ, lacks the crystal's symmetry. For 107 bulk crystals with that warning, the HSE06 gaps were within 0.1 eV of VASP's. Its effect on the slabs is untested.", "warnings": ["Only those faces of In₄Se₃ that have small cells were tried, so it may have one of lower energy.", "Nothing tests how far the two crystals would react in time, or whether this interface could be grown. Other faces, endings or oxygen contents can give very different values."], "caution": "Some of these results are doubtful; see the notes after them.", "substrate": {"formula": "In4Se3", "space_group": "Pnnm", "lattice_lengths_A": [12.372, 15.444, 4.085], "face": "(010)", "cells_in_the_ending": 1, "outer_planes_before_relaxing": "InSe, In at 1.7 Å, Se at 2.6 Å", "on_the_relaxed_bare_face": "each element's outermost atom lies at a depth of 0.0 Å for Se and 0.4 Å for In", "hse06_gap_eV": 0.62, "r2scan_rvv10_gap_without_spin_orbit_coupling_eV": 0.45, "spin_orbit_coupling_included": true, "bare_ionisation_energy_eV": 4.86, "bare_electron_affinity_eV": 4.23}, "film": {"formula": "AlAs", "space_group": "F-43m", "lattice_lengths_A": [5.667, 5.667, 5.667], "face": "(100)", "cells_in_the_ending": 2, "outer_planes_before_relaxing": "As, Al₂ at 1.4 Å, As₂ at 2.8 Å", "on_the_relaxed_bare_face": "each element's outermost atom lies at a depth of 0.0 Å for As and 1.8 Å for Al", "note": "The lattice lengths are the unstrained crystal's, and the bare levels the strained film's.", "hse06_gap_eV": 1.98, "r2scan_rvv10_gap_without_spin_orbit_coupling_eV": 1.76, "spin_orbit_coupling_included": true, "bare_ionisation_energy_eV": 6.69, "bare_electron_affinity_eV": 4.71}, "fit": "6 cells of AlAs(100) on 2 of In₄Se₃(010), with [011] along [001], in 101.1 Å² and 168 atoms; the film is strained by +2.9% and +1.9% in the plane and −2.4% along its normal", "values": {"valence_offset_eV": -1.44, "conduction_offset_eV": -0.08, "work_of_separation_J_per_m2": 0.8, "shortest_distance_across_A": 2.38, "interface_dipole_eV": 0.39, "alignment": "between types I and II, as the two conduction edges are nearly level"}, "standard_errors": {"work_of_separation_J_per_m2": 0.18, "valence_offset_eV": 0.57, "conduction_offset_eV": 0.57, "interface_dipole_eV": 0.23, "shortest_distance_across_A": 0.1}, "definitions": {"valence_offset_eV": "The film's valence edge less the substrate's.", "conduction_offset_eV": "The film's conduction edge less the substrate's.", "work_of_separation_J_per_m2": "The energy to part the interface into two relaxed slabs, with the film still strained.", "shortest_distance_across_A": "The shortest distance between an atom of the substrate and one of the film.", "interface_dipole_eV": "How far joining raises the film's levels against the substrate's, from where a common vacuum level puts them.", "standard_errors": "Rough allowances for tied endings, a field in a slab, charge in r²SCAN's bands or a semimetal's gap on the k-mesh. They aren't statistical, and leave out the method's own error."}, "search": ["the learned potential PET-MAD, with D3's dispersion, relaxed 32 placings of 2 pairs of endings, and has a work of separation of 0.74 J/m² for this one", "In₄Se₃ ends, before relaxing and in one cell of its face, in InSe, In at 1.7 Å, Se at 2.6 Å", "AlAs(100) is made neutral by a partly filled outer plane, and ends, before relaxing and in 2 cells of its face, in As, Al₂ at 1.4 Å, As₂ at 2.8 Å"], "other_endings": ["in the same DFT with AlAs ending in Al, As₂ at 1.4 Å, Al₂ at 2.8 Å, which ranks 0.05 J/m² behind: valence offset −0.30 eV, conduction offset +1.06 eV, dipole +0.85 eV and work of separation 0.44 J/m², with a bare ionisation energy of 6.01 eV for AlAs and Al–Se nearest across (its joined cell's furthest atom, of Al, moved 1.84 Å; less sure, for a rearranged joined cell and a rearranged bare slab)", "another pair of endings ties with the first, in this ranking or in the potential's alone, so its values could have come first"], "bonding": "shortest distance across 2.38 Å (Al–Se, the film's atom first); contacts within 1.17 times their covalent radii and 0.7 Å of both atoms' shortest: Al–Se 2.0 per nm² at 2.38–2.42 Å, As–Se 1.0 per nm² at 2.41 Å, As–In 3.0 per nm² at 2.70–2.92 Å, Al–In 1.0 per nm² at 2.87 Å", "structure": {"cell_A": [[-8.17, 0.0, 0.0], [-4.085, -12.372, 0.0], [0.0, 0.0, 60.48]], "symbols": "In Se In Se In In Se Se In In Se In Se In In Se In Se In In Se Se In In Se In Se In In Se In Se In In Se Se In In Se In Se In In Se In Se In In Se Se In In Se In Se In In Se In Se In In Se Se In In Se In Se In In Se In Se In In Se Se In In Se In Se In As Al Al As As Al Al As As Al Al As As Al Al As As Al Al As As Al Al As As Al Al As As Al Al As As Al Al As As Al Al As As Al Al As As Al Al As As Al Al As As Al Al As As Al Al As As Al Al As As Al Al As As Al Al As As Al Al As As Al Al As As Al Al As", "substrate_atoms": 84, "positions_from_the_learned_potential_A": [[-8.17, -1.36, 8.0], [-8.17, -4.22, 7.63], [-6.13, -4.48, 9.26], [-6.13, -1.93, 10.31], [-6.12, -5.86, 11.67], [-8.17, -1.94, 12.14], [-6.12, -10.63, 12.16], [-8.17, -4.49, 12.92], [-6.13, -8.22, 13.21], [-8.16, -11.85, 13.46], [-8.17, -8.05, 14.96], [-6.13, -4.88, 15.32], [-6.13, -1.93, 15.33], [-8.17, -10.59, 15.92], [-8.17, -1.78, 17.0], [-6.13, -10.44, 17.59], [-6.13, -7.49, 17.6], [-8.17, -4.32, 17.96], [-8.17, -0.32, 19.35], [-6.13, -4.2, 19.72], [-8.17, -7.91, 19.99], [-6.13, -1.72, 20.65], [-8.17, -10.38, 20.93], [-6.13, -6.5, 21.29], [-6.13, -10.51, 22.68], [-8.17, -1.3, 23.04], [-8.17, -4.26, 23.05], [-6.13, -7.97, 23.65], [-6.13, -4.41, 24.72], [-8.17, -8.11, 25.32], [-8.17, -11.07, 25.32], [-6.13, -1.87, 25.68], [-6.21, -5.72, 27.17], [-8.18, -1.93, 27.51], [-6.05, -10.69, 27.7], [-8.18, -4.41, 28.51], [-6.15, -8.15, 28.51], [-8.14, -12.09, 28.83], [-8.23, -8.06, 30.26], [-8.55, -10.6, 31.11], [-6.32, -10.97, 32.47], [-4.59, -5.95, 31.29], [-4.09, -1.36, 8.0], [-4.09, -4.22, 7.63], [-2.05, -4.48, 9.26], [-2.04, -1.93, 10.31], [-2.04, -5.86, 11.67], [-4.09, -1.94, 12.14], [-10.2, -10.63, 12.16], [-4.08, -4.49, 12.92], [-10.22, -8.22, 13.21], [-4.07, -11.85, 13.46], [-4.09, -8.05, 14.96], [-2.04, -4.88, 15.32], [-2.04, -1.93, 15.33], [-4.09, -10.59, 15.92], [-4.09, -1.78, 17.0], [-10.21, -10.44, 17.59], [-10.21, -7.49, 17.6], [-4.09, -4.32, 17.96], [-4.09, -0.32, 19.35], [-2.04, -4.2, 19.72], [-4.09, -7.91, 19.99], [-2.04, -1.72, 20.65], [-4.09, -10.38, 20.93], [-10.21, -6.5, 21.29], [-10.21, -10.51, 22.68], [-4.09, -1.3, 23.04], [-4.09, -4.26, 23.05], [-10.21, -7.97, 23.65], [-2.04, -4.41, 24.72], [-4.09, -8.11, 25.32], [-4.09, -11.07, 25.32], [-2.04, -1.87, 25.68], [-2.0, -5.66, 27.18], [-4.09, -2.11, 27.4], [-10.2, -10.65, 27.59], [-4.12, -4.54, 28.53], [-10.25, -8.11, 28.44], [-4.01, -11.88, 29.12], [-4.08, -8.33, 30.18], [-11.27, -11.22, 31.77], [-11.05, -8.99, 33.37], [-7.26, -6.29, 32.35], [-9.0, -7.05, 52.85], [-8.97, -5.55, 51.07], [-8.97, -8.55, 51.07], [-11.01, -9.12, 49.8], [-6.93, -9.11, 49.8], [-2.87, -7.05, 48.42], [-6.9, -7.05, 48.41], [-8.97, -7.06, 47.04], [-8.97, -11.18, 47.04], [-4.88, -9.12, 45.66], [-8.97, -9.12, 45.66], [-11.01, -9.12, 44.27], [-6.93, -9.12, 44.27], [-2.84, -7.06, 42.9], [-6.93, -7.06, 42.9], [-8.97, -7.06, 41.51], [-8.97, -11.18, 41.51], [-4.88, -9.12, 40.13], [-8.97, -9.12, 40.13], [-11.01, -9.11, 38.75], [-6.93, -9.11, 38.69], [-6.91, -11.22, 37.39], [-11.0, -11.2, 37.44], [-9.02, -7.01, 35.94], [-8.97, -11.24, 36.0], [-4.79, -9.06, 34.83], [-9.02, -9.14, 34.73], [-6.83, -8.88, 33.54], [-4.91, -11.17, 52.85], [-4.88, -9.67, 51.07], [-0.8, -0.3, 51.07], [-2.84, -0.87, 49.8], [-6.93, -0.86, 49.8], [-6.95, -11.18, 48.42], [-10.99, -11.18, 48.41], [-4.88, -11.18, 47.04], [-8.97, -2.93, 47.04], [-4.88, -0.87, 45.66], [-0.8, -0.87, 45.66], [-2.84, -0.87, 44.27], [-6.93, -0.87, 44.27], [-6.93, -11.18, 42.9], [-11.01, -11.18, 42.9], [-4.88, -11.18, 41.51], [-8.97, -2.93, 41.51], [-4.88, -0.87, 40.13], [-0.8, -0.87, 40.13], [-2.83, -0.89, 38.74], [-6.93, -0.92, 38.73], [-7.0, -2.99, 37.34], [-2.79, -2.92, 37.34], [-4.86, -11.22, 36.03], [-9.0, -3.08, 35.8], [-5.43, -0.88, 34.76], [-0.36, -0.92, 34.77], [-6.98, -1.22, 32.98], [-4.91, -2.92, 52.85], [-4.88, -1.42, 51.07], [-4.89, -4.43, 51.07], [-6.93, -4.99, 49.8], [-2.84, -4.99, 49.8], [-6.95, -2.93, 48.42], [-2.81, -2.93, 48.41], [-4.88, -2.93, 47.04], [-4.88, -7.06, 47.04], [-8.97, -5.0, 45.66], [-4.88, -5.0, 45.66], [-6.93, -5.0, 44.27], [-2.84, -5.0, 44.27], [-6.93, -2.93, 42.9], [-2.84, -2.93, 42.9], [-4.88, -2.93, 41.51], [-4.88, -7.06, 41.51], [-8.97, -5.0, 40.13], [-4.88, -5.0, 40.13], [-6.94, -5.0, 38.75], [-2.83, -4.96, 38.75], [-2.82, -7.02, 37.42], [-6.97, -7.0, 37.35], [-4.9, -2.92, 36.0], [-4.86, -6.93, 36.03], [-9.17, -5.2, 34.19], [-4.31, -4.91, 34.73], [-2.94, -4.5, 32.84]], "relaxed_positions_A": [[-8.17, -1.36, 8.0], [-8.17, -4.22, 7.63], [-6.13, -4.48, 9.26], [-6.13, -1.93, 10.31], [-6.12, -5.86, 11.67], [-8.17, -1.94, 12.14], [-6.12, -10.63, 12.16], [-8.17, -4.49, 12.92], [-6.13, -8.22, 13.21], [-8.16, -11.85, 13.46], [-8.17, -8.05, 14.96], [-6.13, -4.88, 15.32], [-6.13, -1.93, 15.33], [-8.17, -10.59, 15.92], [-8.17, -1.78, 17.0], [-6.13, -10.44, 17.59], [-6.13, -7.49, 17.6], [-8.17, -4.32, 17.96], [-8.17, -0.32, 19.35], [-6.13, -4.2, 19.72], [-8.17, -7.91, 19.99], [-6.13, -1.72, 20.65], [-8.17, -10.38, 20.93], [-6.13, -6.5, 21.29], [-6.13, -10.51, 22.68], [-8.17, -1.3, 23.04], [-8.17, -4.26, 23.05], [-6.13, -7.97, 23.65], [-6.13, -4.41, 24.72], [-8.17, -8.11, 25.32], [-8.17, -11.07, 25.32], [-6.13, -1.87, 25.68], [-6.23, -5.7, 27.18], [-8.17, -1.94, 27.48], [-6.01, -10.63, 27.67], [-8.18, -4.37, 28.54], [-6.15, -8.13, 28.52], [-8.06, -12.02, 28.82], [-8.2, -8.11, 30.3], [-8.55, -10.69, 31.15], [-6.35, -11.02, 32.59], [-4.57, -5.83, 31.17], [-4.09, -1.36, 8.0], [-4.09, -4.22, 7.63], [-2.05, -4.48, 9.26], [-2.04, -1.93, 10.31], [-2.04, -5.86, 11.67], [-4.09, -1.94, 12.14], [-10.2, -10.63, 12.16], [-4.08, -4.49, 12.92], [-10.22, -8.22, 13.21], [-4.07, -11.85, 13.46], [-4.09, -8.05, 14.96], [-2.04, -4.88, 15.32], [-2.04, -1.93, 15.33], [-4.09, -10.59, 15.92], [-4.09, -1.78, 17.0], [-10.21, -10.44, 17.59], [-10.21, -7.49, 17.6], [-4.09, -4.32, 17.96], [-4.09, -0.32, 19.35], [-2.04, -4.2, 19.72], [-4.09, -7.91, 19.99], [-2.04, -1.72, 20.65], [-4.09, -10.38, 20.93], [-10.21, -6.5, 21.29], [-10.21, -10.51, 22.68], [-4.09, -1.3, 23.04], [-4.09, -4.26, 23.05], [-10.21, -7.97, 23.65], [-2.04, -4.41, 24.72], [-4.09, -8.11, 25.32], [-4.09, -11.07, 25.32], [-2.04, -1.87, 25.68], [-2.0, -5.64, 27.21], [-4.09, -2.05, 27.42], [-10.19, -10.61, 27.62], [-4.14, -4.51, 28.58], [-10.25, -8.09, 28.47], [-4.0, -11.91, 29.08], [-4.09, -8.27, 30.22], [-11.25, -11.18, 31.71], [-11.08, -8.93, 33.41], [-7.24, -6.31, 32.24], [-9.01, -7.02, 52.86], [-8.99, -5.52, 51.08], [-8.99, -8.53, 51.08], [-11.03, -9.09, 49.81], [-6.95, -9.08, 49.81], [-2.88, -7.03, 48.43], [-6.92, -7.03, 48.42], [-8.98, -7.03, 47.04], [-8.98, -11.16, 47.04], [-4.9, -9.09, 45.67], [-8.98, -9.09, 45.67], [-11.03, -9.09, 44.28], [-6.94, -9.09, 44.28], [-2.86, -7.03, 42.9], [-6.94, -7.03, 42.9], [-8.98, -7.03, 41.51], [-8.98, -11.16, 41.51], [-4.9, -9.09, 40.14], [-8.98, -9.09, 40.14], [-11.02, -9.08, 38.75], [-6.95, -9.08, 38.71], [-6.93, -11.19, 37.39], [-11.01, -11.19, 37.44], [-9.03, -6.97, 35.94], [-8.98, -11.21, 36.0], [-4.8, -9.03, 34.84], [-9.05, -9.12, 34.71], [-6.85, -8.88, 33.57], [-4.93, -11.15, 52.86], [-4.9, -9.64, 51.08], [-0.82, -0.28, 51.08], [-2.86, -0.84, 49.81], [-6.95, -0.84, 49.81], [-6.97, -11.15, 48.43], [-11.0, -11.15, 48.42], [-4.9, -11.16, 47.04], [-8.98, -2.91, 47.04], [-4.9, -0.85, 45.67], [-0.81, -0.85, 45.67], [-2.86, -0.85, 44.28], [-6.94, -0.85, 44.28], [-6.94, -11.16, 42.9], [-11.03, -11.16, 42.9], [-4.9, -11.16, 41.51], [-8.98, -2.91, 41.51], [-4.9, -0.85, 40.14], [-0.81, -0.85, 40.14], [-2.85, -0.87, 38.75], [-6.95, -0.9, 38.75], [-7.03, -2.95, 37.31], [-2.8, -2.91, 37.33], [-4.86, -11.19, 36.05], [-9.02, -3.06, 35.77], [-5.41, -0.85, 34.71], [-0.42, -0.86, 34.74], [-7.01, -1.19, 32.99], [-4.93, -2.9, 52.86], [-4.9, -1.39, 51.08], [-4.9, -4.4, 51.08], [-6.94, -4.97, 49.81], [-2.86, -4.96, 49.81], [-6.97, -2.9, 48.43], [-2.83, -2.9, 48.42], [-4.9, -2.91, 47.04], [-4.9, -7.03, 47.04], [-8.98, -4.97, 45.67], [-4.9, -4.97, 45.67], [-6.94, -4.97, 44.28], [-2.86, -4.97, 44.28], [-6.94, -2.91, 42.9], [-2.86, -2.91, 42.9], [-4.9, -2.91, 41.51], [-4.9, -7.03, 41.51], [-8.98, -4.97, 40.14], [-4.9, -4.97, 40.14], [-6.96, -4.96, 38.76], [-2.85, -4.93, 38.77], [-2.83, -6.98, 37.41], [-6.99, -6.97, 37.34], [-4.91, -2.89, 36.0], [-4.88, -6.89, 36.05], [-9.14, -5.21, 34.09], [-4.37, -4.9, 34.7], [-2.98, -4.44, 32.86]], "largest_force_eV_per_A": 0.045}, "notes_on_the_results": {"warnings": ["Alone, the slab of AlAs has states deep in its gap, as a face that isn't fully reconstructed does. Its bare levels, the dipole and the work may therefore be far from a real surface's, and so may the line-up where the crystals hardly bond.", "The joined cell has rearranged, moving an atom of In in In₄Se₃ by 3.3 Å, and another search could end elsewhere.", "The crystals have begun to react or mix, and the values include that. These atoms have lost at least half of their shortest bonds to their own crystal, and are bonded to the other: 1 Se of In₄Se₃ (from In to Al) and 1 In of In₄Se₃ (from Se to Al)."]}, "run_times": ["structure search with the learned potential PET-MAD and D3 (168 atoms): 303 s on 16 vCPUs (AMD EPYC).", "r²SCAN+rVV10 potentials and edges of a bulk crystal in our DFT code, 2 runs (2 to 28 atoms): 4 to 11 s each on 16 vCPUs (AMD EPYC).", "HSE06 band edges of a bulk crystal in our DFT code (28 atoms): 13 s on 60 vCPUs (AMD EPYC).", "HSE06 band edges of a bulk crystal in our DFT code (2 atoms): 6 s on 16 vCPUs (AMD EPYC).", "r²SCAN+rVV10 relaxation of a slab in our DFT code, 5 runs (84 to 168 atoms): 104 to 916 s each on 16 vCPUs (AMD EPYC, Intel Xeon).", "r²SCAN+rVV10 single point of a slab in our DFT code, 5 runs (84 to 168 atoms): 64 to 561 s each on 16 vCPUs (AMD EPYC, Intel Xeon)."]}